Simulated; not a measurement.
{"formula": "Na6At5Cl", "space_group": "C2/m", "property": "orbital make-up of the electronic states", "method": {"name": "r²SCAN+rVV10, with Löwdin's projections of the states", "program": "our DFT code", "known_error": "In our tests on 61 crystals, our DFT code and VASP agreed within 0.05 eV on a centre and 1 point on a share nine times in ten, but another choice of orbitals often changes a share by 10 to 60% of itself, and typically moves a centre by 0.1 eV, or by 0.3 for an early metal's d and 0.7 for a metal's p."}, "notes": ["Our DFT code projects the states on free atoms' orbitals, made orthogonal by Löwdin's method, and our own script averages over energy, so counts and shares are approximate.", "A shell's centre is the mean energy of the middle 80% of its filled states, over all its element's atoms, and its marks are the means around their 10% and 90% points. Its count includes its share of the bonds, so a formally empty shell has one too.", "Energies are from the valence-band top, and states are counted down to −17 eV. A shell may have gaps between its marks, so its centre is a mean and needn't be a level. Weight in a distant band can pull a mark far out, and the centre too.", "The shares of the highest filled and the lowest empty state are means over any states that are degenerate with them. Those within 0.3 eV can differ, since a flatter band nearby can outweigh that state.", "These states are calculated without spin–orbit coupling, which would split At 6p.", "The remaining notes are on the crystal's structure and ground state.", "Nearly all the compounds of At from which the hull is built are copies of like elements' compounds, so a missing competing phase is likelier than usual.", "Spin–orbit coupling, left out unless a result names it, is strong in At. In our r²SCAN tests it raised four astatides' formation energies by 0.2 eV per At atom, lowered KAtF₄'s by as much, and narrowed the astatides' gaps by up to 0.9 eV.", "The gap in r²SCAN+rVV10 is typically 20 to 30% too narrow, by our tests.", "With spin–orbit coupling a gap in r²SCAN+rVV10 is usually too narrow, so it needn't be nearer the real one than the gap without."], "caution": "Some of these results are doubtful; see the notes after them.", "structure": {"cell": {"a": 7.9, "b": 13.667, "c": 7.87, "beta": 109.54}, "sites": [["Na", "4i", 0.275, 0, 0.7378], ["Na", "8j", 0.2291, 0.3482, 0.7329], ["At", "2a", 0, 0, 0], ["At", "4g", 0, 0.3292, 0], ["At", "4h", 0, 0.1663, 0.5], ["Cl", "2d", 0, 0.5, 0.5]], "relaxed_in": "r²SCAN+rVV10", "starting_structure": "a guess, made by putting other elements into another crystal's structure, with its cell estimated from like compounds, by learned potentials and a fit to DFT's volumes"}, "values": {"filled_shells": {"At 6p": {"electrons_per_atom": 5.7, "centre_eV": -1.14, "lower_mark_eV": -2.1, "upper_mark_eV": -0.3}, "Cl 3p": {"electrons_per_atom": 5.8, "centre_eV": -2.74, "lower_mark_eV": -2.9, "upper_mark_eV": -1.8}}, "shares_within_0.3_eV_of_the_valence_band_top_percent": {"At 6p": 99, "the rest": 1}, "shares_within_0.3_eV_of_the_conduction_band_bottom_percent": {"At 6p": 4, "the rest": 96}, "shares_of_the_highest_filled_state_percent": {"At 6p": 99}, "shares_of_the_lowest_empty_state_percent": {"the rest": 100}}, "ground_state": {"method": "r²SCAN+rVV10", "program": "our DFT code", "energy_above_hull_meV_per_atom": 26, "magnetic_order": "none"}, "notes_on_the_results": {"notes": ["The rest of the states lies in shells that aren't named, such as most elements' outer s, or in no orbital, as between the atoms. At the conduction-band bottom it is so large that the named shells are a poor description. Most metals' empty p shells aren't projected on, so their neighbours' counts and shares take in part of that weight."]}, "run_times": {"this_property": ["Our DFT code, r²SCAN+rVV10 single point with density of states (12 atoms, 4×4×4 k-mesh, 648-point k-mesh for the density of states): 68 s on 16 vCPUs (Intel Xeon)."]}}